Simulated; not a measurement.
{"material": "Pnnm FeSe₂(001) on I4₁/a NbO₂(100)", "family": "junctions of semiconductors and insulators", "design": {"substrate": "NbO2", "film": "FeSe2", "fit": 1}, "method": "One abrupt interface between two stoichiometric slabs in vacuum, at 0 K, with the film strained to the substrate. Indices are on the axes of each space group's standard setting. Each crystal was relaxed beforehand in r²SCAN+rVV10 in VASP. The learned potential PET-MAD ranked its faces and endings, and with D3 chose the arrangement, and but for magnetic metals and some other magnets set the film's thinning and inner displacements and each slab's far face, which DFT holds as they are. r²SCAN+rVV10 in our DFT code (PAW, 480 eV, dipole correction) relaxed up to 6 Å on each side of the interface, and the same atoms of each slab alone, for up to three pairs of endings. The values are those of the pair with the highest work of separation less the cost of its two cuts, which is the potential's less what the bare slabs gain in DFT. Band edges are those of the unstrained bulk crystals in HSE06, plus any spin–orbit shift, lined up by the atoms' potentials in each slab's middle, and followed to the interface along any field there. The spin–orbit shifts of NbO₂ and FeSe₂ are from r²SCAN in VASP.", "check_against_measurements": {"summary": "The valence offsets were compared with published measurements on 103 pairs, whatever face was measured, and the conduction offsets on 40, many of them derived from measured gaps. They were 0.91 and 0.93 eV off (root mean square). Half of the valence offsets were within 0.38 eV, but 19 missed by over 1 eV, and the worst by 3.9 eV. Sorted afterwards, those with a face that is said to be made neutral by a partly filled plane, or with a warning of a field, did no better than predicting no change, and those with a gap of over 6 eV were about 1.2 eV off. The work and the dipole are unchecked. About a fifth of the library was added after this comparison: most of its magnets, ordered alloys and semimetals, every crystal of over 24 atoms, and those with Pr, Nd or a noble gas.", "properties": {"valence offset": {"bar": "missed, with a mean error in a change of 0.92 eV, against a bar of 0.35 and 1.76 for predicting no change", "least_change_taken_as_resolved": "0.95 eV"}, "conduction offset": {"bar": "missed, with a mean error in a change of 0.70 eV, against a bar of 0.35 and 1.42 for predicting no change", "least_change_taken_as_resolved": "0.95 eV"}}}, "known_limit": "Our DFT code often warns that a k-mesh, which is shifted off Γ, lacks the crystal's symmetry. For 107 bulk crystals with that warning, the HSE06 gaps were within 0.1 eV of VASP's. Its effect on the slabs is untested.", "warnings": ["Only those faces of NbO₂ that have small cells were tried, so it may have one of lower energy.", "Nothing tests how far the two crystals would react in time, or whether this interface could be grown. Other faces, endings or oxygen contents can give very different values."], "caution": "Some of these results are doubtful; see the notes after them.", "substrate": {"formula": "NbO2", "space_group": "I4_1/a", "lattice_lengths_A": [13.685, 13.685, 5.986], "face": "(100)", "cells_in_the_ending": 1, "outer_planes_before_relaxing": "O₄, Nb₈O₈ at 1.5 Å, O₄ at 3.0 Å", "on_the_relaxed_bare_face": "each element's outermost atom lies at a depth of 0.0 Å for O and 1.1 Å for Nb", "hse06_gap_eV": 1.51, "r2scan_rvv10_gap_without_spin_orbit_coupling_eV": 0.72, "spin_orbit_coupling_included": true, "bare_ionisation_energy_eV": 4.89, "bare_electron_affinity_eV": 3.38}, "film": {"formula": "FeSe2", "space_group": "Pnnm", "lattice_lengths_A": [4.77, 5.745, 3.572], "face": "(001)", "cells_in_the_ending": 1, "outer_planes_before_relaxing": "FeSe₂, FeSe₂ at 1.8 Å", "on_the_relaxed_bare_face": "each element's outermost atom lies at a depth of 0.0 Å for Se and 0.3 Å for Fe", "note": "The lattice lengths are the unstrained crystal's, and the bare levels the strained film's.", "hse06_gap_eV": 1.55, "r2scan_rvv10_gap_without_spin_orbit_coupling_eV": 0.79, "spin_orbit_coupling_included": true, "bare_ionisation_energy_eV": 5.62, "bare_electron_affinity_eV": 4.07}, "fit": "3 cells of FeSe₂(001) on 1 of NbO₂(100), with [010] along [001], in 81.9 Å² and 309 atoms; the film is strained by +4.2% and −4.4% in the plane and +0.7% along its normal", "values": {"valence_offset_eV": 0.42, "conduction_offset_eV": 0.46, "work_of_separation_J_per_m2": 0.73, "shortest_distance_across_A": 2.35, "interface_dipole_eV": 1.14, "alignment": "staggered (type II), with the lower conduction edge in NbO₂ and the higher valence edge in FeSe₂"}, "standard_errors": {"valence_offset_eV": 0.03, "conduction_offset_eV": 0.03, "interface_dipole_eV": 0.03, "shortest_distance_across_A": 0.16}, "definitions": {"valence_offset_eV": "The film's valence edge less the substrate's.", "conduction_offset_eV": "The film's conduction edge less the substrate's.", "work_of_separation_J_per_m2": "The energy to part the interface into two relaxed slabs, with the film still strained.", "shortest_distance_across_A": "The shortest distance between an atom of the substrate and one of the film.", "interface_dipole_eV": "How far joining raises the film's levels against the substrate's, from where a common vacuum level puts them.", "standard_errors": "Rough allowances for tied endings, a field in a slab, charge in r²SCAN's bands or a semimetal's gap on the k-mesh. They aren't statistical, and leave out the method's own error."}, "search": ["the learned potential PET-MAD, with D3's dispersion, relaxed 32 placings of 2 pairs of endings, and has a work of separation of 0.74 J/m² for this one", "NbO₂ ends, before relaxing and in one cell of its face, in O₄, Nb₈O₈ at 1.5 Å, O₄ at 3.0 Å", "FeSe₂ ends, before relaxing and in one cell of its face, in FeSe₂, FeSe₂ at 1.8 Å"], "other_endings": ["in the same DFT with NbO₂ ending in another arrangement of the same planes, which ranks 0.01 J/m² behind: valence offset +0.35 eV, conduction offset +0.39 eV, dipole +1.08 eV and work of separation 0.74 J/m², with a bare ionisation energy of 4.88 eV for NbO₂ and Fe–O nearest across (its joined cell's furthest atom, of O, moved 0.53 Å; less sure, for next to no gap in the joined cell and states deep in a bare slab's gap)", "another pair of endings ties with the first, in this ranking or in the potential's alone, so its values could have come first"], "bonding": "shortest distance across 2.35 Å (Fe–O, the film's atom first); contacts within 1.17 times their covalent radii and 0.7 Å of both atoms' shortest: Se–Nb 3.7 per nm² at 2.52–3.18 Å", "structure": {"cell_A": [[5.986, 0.0, 0.0], [0.0, 13.685, 0.0], [0.0, 0.0, 64.0]], "symbols": "O O O O Nb Nb O O Nb Nb O O Nb Nb O O O O Nb Nb O O O O O O O O Nb Nb O O O O Nb Nb O O Nb Nb O O Nb Nb O O O O O O O O Nb Nb O O Nb Nb O O Nb Nb O O O O Nb Nb O O O O O O O O Nb Nb O O O O Nb Nb O O Nb Nb O O Nb Nb O O O O O O O O Nb Nb Nb Nb O O O O Nb Nb O O O O Nb Nb O O O O O O O O Nb Nb O O O O Nb Nb O O Nb Nb O O Nb Nb O O O O O O O O Nb Nb O O Nb Nb O O Nb Nb O O O O Nb Nb O O O O O O O O Nb Nb O O O O Nb Nb O O Nb Nb O O Nb Nb O O O O Fe Se Se Fe Se Se Fe Se Se Fe Se Se Fe Se Se Fe Se Se Fe Se Se Fe Se Se Fe Se Se Fe Se Se Fe Se Se Fe Se Se Fe Se Se Fe Se Se Fe Se Se Fe Se Se Fe Se Se Fe Se Se Fe Se Se Fe Se Se Fe Se Se Fe Se Se Fe Se Se Fe Se Se Fe Se Se Fe Se Se Fe Se Se Fe Se Se Fe Se Se Fe Se Se Fe Se Se Fe Se Se Fe Se Se Fe Se Se Fe Se Se Fe Se Se Fe Se Se Fe Se Se Fe Se Se", "substrate_atoms": 192, "positions_from_the_learned_potential_A": [[5.25, 8.52, 6.97], [5.23, 1.68, 6.97], [2.24, 8.53, 6.99], [2.25, 1.69, 6.99], [5.43, 11.94, 8.48], [5.05, 5.1, 8.49], [3.69, 13.24, 8.14], [0.79, 6.4, 8.13], [0.74, 8.35, 8.18], [3.75, 1.51, 8.18], [0.77, 3.79, 8.18], [3.71, 10.64, 8.18], [3.75, 8.68, 8.13], [0.73, 1.84, 8.13], [3.69, 3.66, 8.08], [0.8, 10.5, 8.08], [0.8, 13.36, 8.03], [3.69, 6.52, 8.04], [2.39, 5.1, 8.66], [2.1, 11.94, 8.66], [2.24, 8.53, 9.6], [2.24, 1.68, 9.6], [5.23, 8.52, 9.58], [5.24, 1.67, 9.58], [4.97, 12.09, 10.27], [5.51, 5.25, 10.27], [2.31, 12.0, 10.47], [2.18, 5.16, 10.47], [2.05, 1.79, 11.63], [2.44, 8.63, 11.63], [3.7, 7.06, 11.66], [0.79, 0.22, 11.66], [0.73, 3.3, 11.69], [3.75, 10.14, 11.69], [0.54, 11.92, 11.68], [3.94, 5.08, 11.68], [3.75, 3.12, 11.62], [0.73, 9.96, 11.62], [3.86, 12.21, 11.88], [0.64, 5.37, 11.89], [0.78, 7.3, 11.69], [3.7, 0.45, 11.69], [5.1, 8.6, 11.86], [5.37, 1.76, 11.85], [2.25, 11.97, 13.12], [2.24, 5.13, 13.12], [5.19, 11.98, 13.28], [5.29, 5.13, 13.28], [2.3, 1.71, 13.63], [2.19, 8.55, 13.63], [5.23, 1.71, 13.78], [5.25, 8.56, 13.78], [2.42, 5.13, 15.03], [2.07, 11.97, 15.03], [0.73, 6.49, 15.15], [3.76, 13.33, 15.15], [3.59, 1.56, 15.16], [0.9, 8.4, 15.16], [3.75, 10.6, 15.16], [0.74, 3.75, 15.16], [0.93, 1.84, 15.16], [3.56, 8.68, 15.16], [0.7, 10.44, 15.16], [3.79, 3.6, 15.16], [3.81, 6.67, 15.17], [0.68, 13.52, 15.17], [5.39, 11.97, 15.31], [5.08, 5.13, 15.31], [5.22, 1.72, 16.51], [5.25, 8.56, 16.51], [2.31, 1.71, 16.7], [2.18, 8.55, 16.7], [2.18, 5.14, 17.04], [2.31, 11.98, 17.04], [5.25, 5.13, 17.23], [5.22, 11.97, 17.23], [5.08, 8.56, 18.43], [5.39, 1.72, 18.43], [0.68, 0.17, 18.58], [3.81, 7.01, 18.58], [3.79, 10.09, 18.58], [0.7, 3.25, 18.58], [3.56, 5.0, 18.58], [0.93, 11.84, 18.58], [0.74, 9.93, 18.59], [3.75, 3.09, 18.59], [0.9, 5.28, 18.59], [3.59, 12.12, 18.59], [3.76, 0.36, 18.59], [0.73, 7.2, 18.59], [2.07, 1.71, 18.71], [2.42, 8.55, 18.71], [5.25, 5.13, 19.96], [5.23, 11.97, 19.96], [2.19, 5.13, 20.12], [2.3, 11.98, 20.12], [5.29, 8.55, 20.47], [5.19, 1.71, 20.47], [2.24, 8.56, 20.62], [2.25, 1.71, 20.62], [5.42, 11.97, 21.87], [5.06, 5.13, 21.87], [0.59, 8.4, 22.0], [3.89, 1.56, 22.0], [3.73, 13.33, 22.0], [0.76, 6.49, 22.0], [0.76, 3.75, 22.0], [3.73, 10.6, 22.0], [3.92, 8.68, 22.0], [0.57, 1.84, 22.0], [3.69, 3.6, 22.0], [0.8, 10.44, 22.0], [0.81, 13.52, 22.01], [3.68, 6.67, 22.01], [2.4, 5.13, 22.15], [2.09, 11.97, 22.15], [2.23, 8.56, 23.36], [2.26, 1.72, 23.36], [5.3, 8.55, 23.55], [5.17, 1.71, 23.55], [5.17, 11.98, 23.88], [5.3, 5.14, 23.88], [2.26, 11.97, 24.07], [2.23, 5.13, 24.07], [2.09, 1.72, 25.28], [2.4, 8.56, 25.28], [3.68, 7.01, 25.42], [0.81, 0.17, 25.42], [0.8, 3.25, 25.42], [3.69, 10.09, 25.42], [0.57, 11.84, 25.43], [3.92, 5.0, 25.43], [3.73, 3.09, 25.43], [0.76, 9.93, 25.43], [3.89, 12.12, 25.43], [0.59, 5.28, 25.43], [0.76, 7.2, 25.43], [3.73, 0.36, 25.43], [5.06, 8.55, 25.56], [5.42, 1.71, 25.56], [2.25, 11.97, 26.8], [2.24, 5.13, 26.8], [5.19, 11.98, 26.96], [5.29, 5.13, 26.96], [2.3, 1.71, 27.31], [2.19, 8.55, 27.31], [5.23, 1.71, 27.47], [5.25, 8.56, 27.47], [2.37, 5.11, 28.77], [2.12, 11.98, 28.76], [0.71, 6.46, 28.85], [3.8, 13.34, 28.83], [3.58, 1.56, 28.87], [0.89, 8.38, 28.78], [3.76, 10.59, 28.83], [0.73, 3.75, 28.84], [0.95, 1.83, 28.86], [3.56, 8.67, 28.8], [0.76, 10.41, 28.85], [3.77, 3.57, 28.85], [3.78, 6.66, 28.86], [0.7, 13.52, 28.85], [5.45, 11.95, 28.91], [5.04, 5.1, 28.94], [5.26, 1.75, 30.29], [5.24, 8.57, 30.17], [2.27, 1.73, 30.42], [2.18, 8.48, 30.29], [2.06, 5.12, 30.88], [2.46, 12.04, 30.8], [5.37, 5.07, 30.89], [5.11, 11.97, 30.83], [5.12, 8.53, 32.02], [5.37, 1.69, 32.18], [0.74, 0.15, 31.94], [3.8, 6.99, 31.92], [3.82, 10.09, 32.22], [0.71, 3.23, 32.42], [3.7, 4.95, 32.04], [0.83, 11.81, 31.95], [0.79, 9.87, 32.12], [3.68, 3.03, 32.24], [0.73, 5.29, 32.49], [3.79, 12.13, 32.42], [3.74, 0.42, 32.5], [0.7, 7.26, 32.38], [1.98, 1.67, 32.41], [2.5, 8.56, 32.22], [5.09, 5.15, 33.4], [5.43, 12.05, 33.3], [2.34, 5.24, 33.55], [2.19, 11.87, 33.4], [2.44, 6.0, 56.76], [0.33, 9.64, 57.03], [4.55, 6.93, 57.02], [5.43, 8.28, 55.22], [1.62, 7.33, 55.15], [3.26, 9.24, 55.15], [2.44, 6.0, 53.38], [0.24, 9.59, 53.4], [4.64, 6.98, 53.4], [5.43, 8.29, 51.58], [1.65, 7.32, 51.58], [3.23, 9.25, 51.58], [2.44, 6.0, 49.78], [0.24, 9.6, 49.78], [4.65, 6.97, 49.78], [5.43, 8.29, 47.99], [1.65, 7.32, 47.98], [3.23, 9.25, 47.99], [2.44, 6.0, 46.19], [0.24, 9.6, 46.19], [4.65, 6.97, 46.19], [5.43, 8.29, 44.39], [1.65, 7.32, 44.39], [3.23, 9.25, 44.39], [2.44, 6.0, 42.59], [0.24, 9.6, 42.59], [4.65, 6.97, 42.59], [5.43, 8.29, 40.79], [1.65, 7.32, 40.79], [3.23, 9.25, 40.79], [2.44, 5.98, 39.04], [0.24, 9.59, 38.99], [4.66, 6.93, 39.05], [5.53, 8.16, 37.26], [1.68, 7.33, 37.37], [3.29, 9.19, 37.39], [2.16, 6.18, 35.45], [0.16, 9.43, 35.33], [3.03, 8.18, 34.6], [2.44, 10.56, 56.76], [0.33, 0.52, 57.03], [4.55, 11.49, 57.02], [5.43, 12.85, 55.22], [1.62, 11.89, 55.15], [3.26, 0.11, 55.15], [2.44, 10.57, 53.38], [0.24, 0.47, 53.4], [4.64, 11.54, 53.4], [5.43, 12.85, 51.58], [1.65, 11.88, 51.58], [3.23, 0.13, 51.58], [2.44, 10.57, 49.78], [0.24, 0.47, 49.78], [4.65, 11.53, 49.78], [5.43, 12.85, 47.99], [1.65, 11.88, 47.98], [3.23, 0.13, 47.99], [2.44, 10.57, 46.19], [0.24, 0.47, 46.19], [4.65, 11.53, 46.19], [5.43, 12.85, 44.39], [1.65, 11.88, 44.39], [3.23, 0.13, 44.39], [2.44, 10.57, 42.59], [0.24, 0.47, 42.59], [4.65, 11.53, 42.59], [5.43, 12.85, 40.79], [1.65, 11.88, 40.79], [3.23, 0.13, 40.79], [2.45, 10.57, 39.01], [0.22, 0.5, 38.91], [4.64, 11.56, 39.02], [5.37, 12.74, 37.2], [1.61, 11.83, 37.14], [3.23, 0.1, 37.1], [2.43, 10.27, 35.59], [0.5, 0.8, 34.93], [4.54, 11.25, 35.66], [2.44, 1.44, 56.76], [0.33, 5.08, 57.03], [4.55, 2.37, 57.02], [5.43, 3.72, 55.22], [1.62, 2.77, 55.15], [3.26, 4.68, 55.15], [2.44, 1.44, 53.38], [0.24, 5.03, 53.4], [4.64, 2.42, 53.4], [5.43, 3.73, 51.58], [1.65, 2.75, 51.58], [3.23, 4.69, 51.58], [2.44, 1.44, 49.78], [0.24, 5.04, 49.78], [4.65, 2.41, 49.78], [5.43, 3.73, 47.99], [1.65, 2.75, 47.98], [3.23, 4.69, 47.99], [2.44, 1.44, 46.19], [0.24, 5.04, 46.19], [4.65, 2.41, 46.19], [5.43, 3.73, 44.39], [1.65, 2.75, 44.39], [3.23, 4.69, 44.39], [2.44, 1.44, 42.59], [0.24, 5.04, 42.59], [4.65, 2.41, 42.59], [5.43, 3.73, 40.79], [1.65, 2.75, 40.79], [3.23, 4.69, 40.79], [2.43, 1.47, 38.91], [0.24, 5.01, 39.04], [4.62, 2.45, 38.9], [5.39, 3.9, 37.11], [1.61, 2.87, 37.1], [3.16, 4.8, 37.11], [2.52, 1.57, 35.51], [5.9, 5.9, 35.9], [4.58, 2.55, 35.28]], "relaxed_positions_A": [[5.25, 8.52, 6.97], [5.23, 1.68, 6.97], [2.24, 8.53, 6.99], [2.25, 1.69, 6.99], [5.43, 11.94, 8.48], [5.05, 5.1, 8.49], [3.69, 13.24, 8.14], [0.79, 6.4, 8.13], [0.74, 8.35, 8.18], [3.75, 1.51, 8.18], [0.77, 3.79, 8.18], [3.71, 10.64, 8.18], [3.75, 8.68, 8.13], [0.73, 1.84, 8.13], [3.69, 3.66, 8.08], [0.8, 10.5, 8.08], [0.8, 13.36, 8.03], [3.69, 6.52, 8.04], [2.39, 5.1, 8.66], [2.1, 11.94, 8.66], [2.24, 8.53, 9.6], [2.24, 1.68, 9.6], [5.23, 8.52, 9.58], [5.24, 1.67, 9.58], [4.97, 12.09, 10.27], [5.51, 5.25, 10.27], [2.31, 12.0, 10.47], [2.18, 5.16, 10.47], [2.05, 1.79, 11.63], [2.44, 8.63, 11.63], [3.7, 7.06, 11.66], [0.79, 0.22, 11.66], [0.73, 3.3, 11.69], [3.75, 10.14, 11.69], [0.54, 11.92, 11.68], [3.94, 5.08, 11.68], [3.75, 3.12, 11.62], [0.73, 9.96, 11.62], [3.86, 12.21, 11.88], [0.64, 5.37, 11.89], [0.78, 7.3, 11.69], [3.7, 0.45, 11.69], [5.1, 8.6, 11.86], [5.37, 1.76, 11.85], [2.25, 11.97, 13.12], [2.24, 5.13, 13.12], [5.19, 11.98, 13.28], [5.29, 5.13, 13.28], [2.3, 1.71, 13.63], [2.19, 8.55, 13.63], [5.23, 1.71, 13.78], [5.25, 8.56, 13.78], [2.42, 5.13, 15.03], [2.07, 11.97, 15.03], [0.73, 6.49, 15.15], [3.76, 13.33, 15.15], [3.59, 1.56, 15.16], [0.9, 8.4, 15.16], [3.75, 10.6, 15.16], [0.74, 3.75, 15.16], [0.93, 1.84, 15.16], [3.56, 8.68, 15.16], [0.7, 10.44, 15.16], [3.79, 3.6, 15.16], [3.81, 6.67, 15.17], [0.68, 13.52, 15.17], [5.39, 11.97, 15.31], [5.08, 5.13, 15.31], [5.22, 1.72, 16.51], [5.25, 8.56, 16.51], [2.31, 1.71, 16.7], [2.18, 8.55, 16.7], [2.18, 5.14, 17.04], [2.31, 11.98, 17.04], [5.25, 5.13, 17.23], [5.22, 11.97, 17.23], [5.08, 8.56, 18.43], [5.39, 1.72, 18.43], [0.68, 0.17, 18.58], [3.81, 7.01, 18.58], [3.79, 10.09, 18.58], [0.7, 3.25, 18.58], [3.56, 5.0, 18.58], [0.93, 11.84, 18.58], [0.74, 9.93, 18.59], [3.75, 3.09, 18.59], [0.9, 5.28, 18.59], [3.59, 12.12, 18.59], [3.76, 0.36, 18.59], [0.73, 7.2, 18.59], [2.07, 1.71, 18.71], [2.42, 8.55, 18.71], [5.25, 5.13, 19.96], [5.23, 11.97, 19.96], [2.19, 5.13, 20.12], [2.3, 11.98, 20.12], [5.29, 8.55, 20.47], [5.19, 1.71, 20.47], [2.24, 8.56, 20.62], [2.25, 1.71, 20.62], [5.42, 11.97, 21.87], [5.06, 5.13, 21.87], [0.59, 8.4, 22.0], [3.89, 1.56, 22.0], [3.73, 13.33, 22.0], [0.76, 6.49, 22.0], [0.76, 3.75, 22.0], [3.73, 10.6, 22.0], [3.92, 8.68, 22.0], [0.57, 1.84, 22.0], [3.69, 3.6, 22.0], [0.8, 10.44, 22.0], [0.81, 13.52, 22.01], [3.68, 6.67, 22.01], [2.4, 5.13, 22.15], [2.09, 11.97, 22.15], [2.23, 8.56, 23.36], [2.26, 1.72, 23.36], [5.3, 8.55, 23.55], [5.17, 1.71, 23.55], [5.17, 11.98, 23.88], [5.3, 5.14, 23.88], [2.26, 11.97, 24.07], [2.23, 5.13, 24.07], [2.09, 1.72, 25.28], [2.4, 8.56, 25.28], [3.68, 7.01, 25.42], [0.81, 0.17, 25.42], [0.8, 3.25, 25.42], [3.69, 10.09, 25.42], [0.57, 11.84, 25.43], [3.92, 5.0, 25.43], [3.73, 3.09, 25.43], [0.76, 9.93, 25.43], [3.89, 12.12, 25.43], [0.59, 5.28, 25.43], [0.76, 7.2, 25.43], [3.73, 0.36, 25.43], [5.06, 8.55, 25.56], [5.42, 1.71, 25.56], [2.25, 11.97, 26.8], [2.24, 5.13, 26.8], [5.19, 11.98, 26.96], [5.29, 5.13, 26.96], [2.3, 1.71, 27.31], [2.19, 8.55, 27.31], [5.23, 1.71, 27.47], [5.25, 8.56, 27.47], [2.34, 5.13, 28.75], [2.16, 11.99, 28.74], [0.7, 6.48, 28.89], [3.81, 13.34, 28.89], [3.56, 1.59, 28.88], [0.92, 8.42, 28.84], [3.79, 10.61, 28.84], [0.71, 3.78, 28.86], [0.94, 1.84, 28.84], [3.56, 8.69, 28.8], [0.76, 10.44, 28.88], [3.75, 3.6, 28.88], [3.76, 6.66, 28.85], [0.73, 13.52, 28.86], [5.46, 11.97, 28.91], [5.03, 5.13, 28.94], [5.27, 1.78, 30.25], [5.2, 8.58, 30.2], [2.21, 1.69, 30.42], [2.29, 8.48, 30.34], [2.16, 5.11, 30.89], [2.32, 11.98, 30.83], [5.21, 5.08, 30.91], [5.26, 11.92, 30.84], [5.07, 8.54, 32.05], [5.37, 1.71, 32.12], [0.67, 0.14, 32.01], [3.78, 6.99, 32.09], [3.75, 10.09, 32.21], [0.74, 3.25, 32.42], [3.53, 5.01, 32.34], [0.93, 11.87, 32.27], [0.72, 9.89, 32.27], [3.71, 3.06, 32.36], [0.56, 5.27, 32.38], [3.88, 12.12, 32.28], [3.75, 0.4, 32.43], [0.7, 7.24, 32.4], [2.02, 1.69, 32.5], [2.39, 8.57, 32.35], [5.1, 5.17, 33.51], [5.35, 11.98, 33.41], [2.16, 5.26, 33.62], [2.36, 11.89, 33.5], [2.48, 6.15, 57.02], [0.36, 9.8, 57.3], [4.59, 7.08, 57.28], [5.47, 8.44, 55.48], [1.66, 7.48, 55.41], [3.3, 9.39, 55.41], [2.48, 6.16, 53.64], [0.27, 9.75, 53.66], [4.68, 7.13, 53.66], [5.47, 8.44, 51.85], [1.68, 7.47, 51.84], [3.27, 9.41, 51.85], [2.47, 6.16, 50.05], [0.27, 9.75, 50.05], [4.68, 7.13, 50.05], [5.47, 8.44, 48.25], [1.68, 7.47, 48.25], [3.27, 9.41, 48.25], [2.47, 6.16, 46.45], [0.27, 9.75, 46.45], [4.68, 7.13, 46.45], [5.47, 8.44, 44.65], [1.68, 7.47, 44.65], [3.27, 9.41, 44.65], [2.47, 6.16, 42.86], [0.27, 9.75, 42.86], [4.68, 7.13, 42.86], [5.47, 8.44, 41.06], [1.68, 7.47, 41.06], [3.27, 9.41, 41.06], [2.49, 6.15, 39.28], [0.28, 9.74, 39.26], [4.72, 7.1, 39.3], [5.6, 8.33, 37.53], [1.74, 7.5, 37.6], [3.34, 9.35, 37.6], [2.21, 6.37, 35.69], [0.27, 9.62, 35.62], [3.16, 8.32, 34.73], [2.48, 10.72, 57.02], [0.36, 0.67, 57.3], [4.59, 11.64, 57.28], [5.47, 13.0, 55.48], [1.66, 12.05, 55.41], [3.3, 0.27, 55.41], [2.48, 10.72, 53.64], [0.27, 0.62, 53.66], [4.68, 11.69, 53.66], [5.47, 13.0, 51.85], [1.68, 12.03, 51.84], [3.27, 0.28, 51.85], [2.47, 10.72, 50.05], [0.27, 0.63, 50.05], [4.68, 11.69, 50.05], [5.47, 13.0, 48.25], [1.68, 12.03, 48.25], [3.27, 0.28, 48.25], [2.47, 10.72, 46.45], [0.27, 0.63, 46.45], [4.68, 11.69, 46.45], [5.47, 13.0, 44.65], [1.68, 12.03, 44.65], [3.27, 0.28, 44.65], [2.47, 10.72, 42.86], [0.27, 0.63, 42.86], [4.68, 11.69, 42.86], [5.47, 13.0, 41.06], [1.68, 12.03, 41.06], [3.27, 0.28, 41.06], [2.49, 10.72, 39.28], [0.26, 0.65, 39.19], [4.67, 11.7, 39.3], [5.39, 12.87, 37.52], [1.66, 11.98, 37.4], [3.28, 0.28, 37.44], [2.53, 10.46, 35.82], [0.95, 0.89, 34.76], [4.64, 11.49, 35.88], [2.48, 1.59, 57.02], [0.36, 5.23, 57.3], [4.59, 2.52, 57.28], [5.47, 3.88, 55.48], [1.66, 2.92, 55.41], [3.3, 4.83, 55.41], [2.48, 1.6, 53.64], [0.27, 5.18, 53.66], [4.68, 2.57, 53.66], [5.47, 3.88, 51.85], [1.68, 2.91, 51.84], [3.27, 4.85, 51.85], [2.47, 1.6, 50.05], [0.27, 5.19, 50.05], [4.68, 2.56, 50.05], [5.47, 3.88, 48.25], [1.68, 2.91, 48.25], [3.27, 4.85, 48.25], [2.47, 1.6, 46.45], [0.27, 5.19, 46.45], [4.68, 2.56, 46.45], [5.47, 3.88, 44.65], [1.68, 2.91, 44.65], [3.27, 4.85, 44.65], [2.47, 1.6, 42.86], [0.27, 5.19, 42.86], [4.68, 2.56, 42.86], [5.47, 3.88, 41.06], [1.68, 2.91, 41.06], [3.27, 4.85, 41.06], [2.46, 1.63, 39.2], [0.28, 5.16, 39.29], [4.66, 2.62, 39.19], [5.41, 4.04, 37.36], [1.67, 2.97, 37.36], [3.19, 4.97, 37.36], [2.72, 1.73, 35.79], [5.93, 6.0, 36.09], [4.65, 2.75, 35.58]], "largest_force_eV_per_A": 0.035}, "notes_on_the_results": {"warnings": ["Alone, the slab of NbO₂ has states deep in its gap, as a face that isn't fully reconstructed does. Its bare levels, the dipole and the work may therefore be far from a real surface's, and so may the line-up where the crystals hardly bond.", "Alone, the slab of FeSe₂ has states deep in its gap, as a face that isn't fully reconstructed does. Its bare levels, the dipole and the work may therefore be far from a real surface's, and so may the line-up where the crystals hardly bond.", "The joined cell has next to no gap in r²SCAN, so the offsets depend on how the states there are filled.", "The joined cell has rearranged, moving an atom of Se in FeSe₂ by 2.1 Å, and another search could end elsewhere.", "The comparison with measurements had no search of the whole zone, and took every spin–orbit shift from r²SCAN, so it doesn't test how the edges of FeSe₂ are found here."]}, "run_times": ["structure search with the learned potential PET-MAD and D3 (309 atoms): 1,146 s on 16 vCPUs (AMD EPYC).", "r²SCAN+rVV10 potentials and edges of a bulk crystal in our DFT code, 2 runs (6 to 48 atoms): 6 to 22 s each on 16 vCPUs (AMD EPYC).", "HSE06 band edges of a bulk crystal in our DFT code (48 atoms): 22 s on 60 vCPUs (AMD EPYC).", "HSE06 band edges of a bulk crystal in our DFT code (6 atoms): 12 s on 16 vCPUs (AMD EPYC).", "r²SCAN+rVV10 relaxation of a slab in our DFT code, 3 runs (309 atoms): 1,603 to 4,226 s each on 60 vCPUs (Intel Xeon).", "r²SCAN+rVV10 single point of a slab in our DFT code, 2 runs (309 atoms): 444 to 459 s each on 60 vCPUs (Intel Xeon).", "r²SCAN+rVV10 relaxation of a slab in our DFT code, 3 runs (117 to 192 atoms): 458 to 1,683 s each on 16 vCPUs (Intel Xeon).", "r²SCAN+rVV10 single point of a slab in our DFT code, 3 runs (117 to 192 atoms): 120 to 241 s each on 16 vCPUs (Intel Xeon).", "HSE06 band edges of NbO₂, at listed points and over the zone, in our DFT code (48 atoms): 81 s on 16 vCPUs (AMD EPYC).", "HSE06 band edges of FeSe₂, at listed points and over the zone, in our DFT code (6 atoms): 11 s on 16 vCPUs (AMD EPYC)."]}